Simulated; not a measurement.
{"material": "P-3m1 Zr₅Te₆(11-20) on Ibam Ba₂ZnAs₂(010)", "family": "metals on semiconductors and insulators", "design": {"substrate": "Ba2ZnAs2", "film": "Zr5Te6", "fit": 1}, "method": "One abrupt interface between two stoichiometric slabs in vacuum, at 0 K, with the film strained to the substrate. Indices are on the axes of each space group's standard setting. Each crystal was relaxed beforehand in r²SCAN+rVV10 in VASP. The learned potential PET-MAD ranked its faces and endings, and with D3 chose the arrangement, and but for magnetic metals and some other magnets set the film's thinning and inner displacements and each slab's far face, which DFT holds as they are. r²SCAN+rVV10 in our DFT code (PAW, 480 eV, dipole correction) relaxed up to 6 Å on each side of the interface, and the same atoms of each slab alone, for up to three pairs of endings. The values are those of the pair with the highest work of separation less the cost of its two cuts, which is the potential's less what the bare slabs gain in DFT. Band edges are those of the unstrained bulk crystals in HSE06, plus any spin–orbit shift from r²SCAN in VASP, lined up by the atoms' potentials in each slab's middle, and followed to the interface along any field there.", "check_against_measurements": {"summary": "The barriers were compared with published measurements on 249 pairs, whatever face was measured and with a pair's two barriers related by its measured gap, and were 0.45 eV off for electrons and 0.53 for holes (root mean square), with the largest misses on wide gaps. Their differences between two substrates under one metal beat predicting none, though for electrons only narrowly without the gaps of over 5 eV, but those between two metals on one substrate didn't: they were 0.44 eV off against 0.38, though 70% of those measured at 0.2 eV or more had the right sign. The works were compared with those of 62 pairs, mostly from liquid drops on ceramics or glass and then raised by 28% (the median by which the solid metals' calculated surface energies exceed their liquids' measured surface tensions), and were 0.76 J/m² too high on average, most of all on nitrides, SiC and diamond, and their differences were worse than predicting none (1.04 against 0.54 J/m²). The dipole is unchecked. Where two metals' barriers were calculated to differ by 0.65 eV or more, the measured difference was typically a third of that, so a ranking of metals is the calculation's, and may not hold in real contacts. The 25 electron barriers that were calculated at 0.6 eV or less, with 1.5 eV or more for holes, were 0.5 eV too low on average. About a fifth of the library was added after this comparison: most of its magnets, ordered alloys and semimetals, every crystal of over 24 atoms, and those with Pr, Nd or a noble gas. Eleven electron barriers with those metals, seven of them Cr's, were then 0.77 eV off, or 0.43 without Cr on BN, which was 2.2 eV too low. Three more were stopped unfinished.", "properties": {"electron barrier": {"bar": "missed, with an error in a change of substrate of 0.63 eV, against a bar of 0.40 and 1.31 for predicting no change", "least_change_taken_as_resolved": "0.65 eV"}, "hole barrier": {"bar": "missed, with an error in a change of substrate of 0.80 eV, against a bar of 0.40 and 1.71 for predicting no change", "least_change_taken_as_resolved": "0.8 eV"}}, "failed": {"a barrier's change between two metals on one substrate": "an error of 0.44 eV, against a bar of 0.40 and 0.38 for predicting no change", "work of separation": "an error in a change of 1.04 J/m², against a bar of 0.45 and 0.54 for predicting no change"}}, "known_limit": "Against measurements of liquid metals on crystals with a gap, this method's works of separation did worse than predicting no change. They are those of ideal, clean faces, and can be many times the measured ones, above all on diamond, SiC and nitrides. Our DFT code often warns that a k-mesh, which is shifted off Γ, lacks the crystal's symmetry. For 107 bulk crystals with that warning, the HSE06 gaps were within 0.1 eV of VASP's. Its effect on the slabs is untested.", "warnings": ["Only those faces of Zr₅Te₆ that have small cells were tried, so it may have one of lower energy.", "Nothing tests how far the two crystals would react in time, or whether this interface could be grown. Other faces, endings or oxygen contents can give very different values."], "caution": "Some of these results are doubtful; see the notes after them.", "substrate": {"formula": "Ba2ZnAs2", "space_group": "Ibam", "lattice_lengths_A": [6.881, 13.437, 6.543], "face": "(010)", "cells_in_the_ending": 1, "outer_planes_before_relaxing": "Ba₂, As₂ at 0.4 Å, Zn₂ at 1.9 Å", "on_the_relaxed_bare_face": "each element's outermost atom lies at a depth of 0.0 Å for Ba, 0.4 Å for As and 1.9 Å for Zn", "hse06_gap_eV": 1.12, "r2scan_rvv10_gap_without_spin_orbit_coupling_eV": 0.87, "spin_orbit_coupling_included": true, "bare_ionisation_energy_eV": 2.95, "bare_electron_affinity_eV": 1.83}, "film": {"formula": "Zr5Te6", "space_group": "P-3m1", "lattice_lengths_A": [11.77, 11.77, 7.124], "face": "(11-20)", "cells_in_the_ending": 1, "outer_planes_before_relaxing": "Zr₃Te₄, Zr₂Te₂ at 0.4 Å, Zr at 0.8 Å, Zr₃ at 2.1 Å", "on_the_relaxed_bare_face": "each element's outermost atom lies at a depth of 0.0 Å for Te and 0.6 Å for Zr", "note": "The lattice lengths are the unstrained crystal's, and the bare levels the strained film's.", "bare_work_function_eV": 3.68}, "fit": "1 cell of Zr₅Te₆(11-20) on 3 of Ba₂ZnAs₂(010), with [0001] along [100], in 135.1 Å² and 186 atoms; the film is strained by −3.4% and −3.7% in the plane and +4.2% along its normal", "values": {"electron_barrier_eV": 0.07, "hole_barrier_eV": 1.05, "work_of_separation_J_per_m2": 0.83, "shortest_distance_across_A": 2.78, "interface_dipole_eV": 1.77}, "standard_errors": {"electron_barrier_eV": 0.2, "hole_barrier_eV": 0.2, "interface_dipole_eV": 0.2}, "definitions": {"electron_barrier_eV": "The substrate's conduction edge less the Fermi level.", "hole_barrier_eV": "The Fermi level less the substrate's valence edge.", "work_of_separation_J_per_m2": "The energy to part the interface into two relaxed slabs, with the film still strained.", "shortest_distance_across_A": "The shortest distance between an atom of the substrate and one of the film.", "interface_dipole_eV": "How far joining raises the film's levels against the substrate's, from where a common vacuum level puts them.", "standard_errors": "Rough allowances for tied endings, a field in a slab, charge in r²SCAN's bands or a semimetal's gap on the k-mesh. They aren't statistical, and leave out the method's own error."}, "search": ["the learned potential PET-MAD, with D3's dispersion, relaxed 32 placings of 2 pairs of endings, and has a work of separation of 0.84 J/m² for this one", "Ba₂ZnAs₂ ends, before relaxing and in one cell of its face, in Ba₂, As₂ at 0.4 Å, Zn₂ at 1.9 Å", "Zr₅Te₆ ends, before relaxing and in one cell of its face, in Zr₃Te₄, Zr₂Te₂ at 0.4 Å, Zr at 0.8 Å, Zr₃ at 2.1 Å"], "other_endings": ["in the same DFT with Zr₅Te₆ ending in Zr₃Te₆, Zr₃Te₄ at 1.8 Å, Zr₂Te₂ at 2.0 Å, Zr at 2.4 Å, which ranks 0.10 J/m² behind: electron barrier 0.64 eV, hole barrier 0.48 eV, dipole +1.86 eV and work of separation 0.74 J/m², with a bare work function of 4.33 eV for Zr₅Te₆ and Zr–As nearest across (its joined cell's furthest atom, of Zr, moved 0.69 Å)"], "bonding": "shortest distance across 2.78 Å (Zr–As, the film's atom first); contacts within 1.17 times their covalent radii and 0.7 Å of both atoms' shortest: Zr–As 3.7 per nm² at 2.78–3.10 Å, Te–Ba 6.7 per nm² at 3.29–3.51 Å, Zr–Ba 2.2 per nm² at 3.41–3.59 Å", "structure": {"cell_A": [[0.0, 6.881, 0.0], [-19.629, 0.0, 0.0], [0.0, 0.0, 50.4]], "symbols": "Ba Ba As As Zn Zn As As Ba Ba Ba Ba As As Zn Zn As As Ba Ba Ba Ba As As Zn Zn As As Ba Ba Ba Ba As As Zn Zn As As Ba Ba Ba Ba As As Zn Zn As As Ba Ba Ba Ba As As Zn Zn As As Ba Ba Ba Ba As As Zn Zn As As Ba Ba Ba Ba As As Zn Zn As As Ba Ba Ba Ba As As Zn Zn As As Ba Ba Ba Ba As As Zn Zn As As Ba Ba Ba Ba As As Zn Zn As As Ba Ba Ba Ba As As Zn Zn As As Ba Ba Zr Zr Zr Te Te Te Te Te Te Zr Zr Zr Te Te Te Te Te Te Zr Zr Zr Zr Zr Zr Te Te Te Te Te Te Zr Zr Zr Zr Zr Zr Te Te Te Te Te Te Zr Zr Zr Te Te Te Te Te Te Zr Zr Zr Zr Zr Zr Te Te Te Te Te Te Zr Zr Zr", "substrate_atoms": 120, "positions_from_the_learned_potential_A": [[-13.09, 5.43, 6.67], [-9.81, 1.46, 6.67], [-9.82, 4.83, 7.12], [-6.54, 2.06, 7.12], [-11.45, 3.45, 8.56], [-8.18, 3.45, 8.57], [-9.81, 2.05, 9.95], [-13.09, 4.84, 9.95], [-6.54, 1.34, 10.41], [-9.82, 5.55, 10.41], [-9.81, 2.1, 13.35], [-13.09, 4.78, 13.35], [-6.54, 1.39, 13.78], [-9.81, 5.5, 13.78], [-8.18, 6.88, 15.22], [-11.45, 6.88, 15.22], [-13.09, 5.5, 16.67], [-9.81, 1.39, 16.67], [-9.81, 4.78, 17.09], [-6.54, 2.1, 17.09], [-13.09, 5.54, 20.07], [-9.81, 1.34, 20.07], [-9.81, 4.83, 20.5], [-6.54, 2.06, 20.5], [-11.45, 3.44, 21.94], [-8.18, 3.44, 21.94], [-9.81, 2.06, 23.39], [-13.09, 4.83, 23.39], [-6.54, 1.34, 23.81], [-9.81, 5.54, 23.81], [-9.74, 2.14, 26.64], [-13.16, 4.7, 26.81], [-6.47, 1.32, 27.32], [-9.82, 5.4, 27.19], [-8.29, 6.85, 28.62], [-11.4, 0.05, 28.44], [-13.25, 5.42, 30.34], [-9.92, 1.42, 29.81], [-10.01, 4.77, 30.53], [-6.78, 2.05, 30.53], [-6.54, 5.43, 6.67], [-3.27, 1.46, 6.67], [-3.28, 4.83, 7.12], [-0.0, 2.06, 7.12], [-4.9, 3.45, 8.56], [-1.64, 3.45, 8.57], [-3.27, 2.05, 9.95], [-6.54, 4.84, 9.95], [-0.0, 1.34, 10.41], [-3.27, 5.55, 10.41], [-3.27, 2.1, 13.35], [-6.54, 4.78, 13.35], [-0.0, 1.39, 13.78], [-3.27, 5.5, 13.78], [-1.64, 6.88, 15.22], [-4.91, 6.88, 15.22], [-6.54, 5.5, 16.67], [-3.27, 1.39, 16.67], [-3.27, 4.78, 17.09], [-0.0, 2.1, 17.09], [-6.54, 5.54, 20.07], [-3.27, 1.34, 20.07], [-3.27, 4.83, 20.5], [-0.0, 2.06, 20.5], [-4.91, 3.44, 21.94], [-1.64, 3.44, 21.94], [-3.27, 2.06, 23.39], [-6.54, 4.83, 23.39], [-0.0, 1.34, 23.81], [-3.27, 5.54, 23.81], [-3.24, 2.05, 26.82], [-6.47, 4.82, 26.87], [-0.02, 1.31, 27.12], [-3.2, 5.47, 27.41], [-1.53, 0.06, 28.85], [-4.8, 0.07, 28.86], [-6.66, 5.53, 30.36], [-2.99, 1.52, 30.2], [-3.37, 4.71, 30.62], [-19.46, 2.85, 29.93], [-0.0, 5.43, 6.67], [-16.36, 1.46, 6.67], [-16.36, 4.83, 7.12], [-13.09, 2.06, 7.12], [-17.99, 3.45, 8.56], [-14.72, 3.45, 8.57], [-16.36, 2.05, 9.95], [-0.0, 4.84, 9.95], [-13.09, 1.34, 10.41], [-16.36, 5.55, 10.41], [-16.36, 2.1, 13.35], [-19.63, 4.78, 13.35], [-13.09, 1.39, 13.78], [-16.36, 5.5, 13.78], [-14.72, 6.88, 15.22], [-17.99, 6.88, 15.22], [-19.63, 5.5, 16.67], [-16.36, 1.39, 16.67], [-16.36, 4.78, 17.09], [-13.09, 2.1, 17.09], [-19.63, 5.54, 20.07], [-16.36, 1.34, 20.07], [-16.36, 4.83, 20.5], [-13.09, 2.06, 20.5], [-17.99, 3.44, 21.94], [-14.72, 3.44, 21.94], [-16.36, 2.06, 23.39], [-19.63, 4.83, 23.39], [-13.09, 1.34, 23.81], [-16.36, 5.54, 23.81], [-16.4, 2.07, 26.68], [-0.07, 4.9, 26.56], [-13.2, 1.2, 27.14], [-16.57, 5.34, 27.33], [-14.92, 6.8, 28.6], [-18.06, 0.08, 28.72], [-0.11, 6.16, 30.91], [-16.4, 1.43, 29.9], [-16.45, 4.73, 30.65], [-13.2, 1.93, 30.39], [-10.57, 5.02, 43.0], [-4.08, 1.73, 43.08], [-17.06, 1.45, 43.07], [-8.38, 3.3, 43.72], [-12.76, 6.73, 43.72], [-6.22, 6.83, 43.73], [-14.93, 3.22, 43.73], [-1.84, 3.42, 43.68], [-19.3, 6.62, 43.68], [-0.75, 1.58, 41.75], [-13.56, 4.95, 41.68], [-7.58, 5.09, 41.68], [-11.59, 2.9, 41.51], [-9.55, 0.26, 41.51], [-5.01, 3.77, 41.52], [-16.13, 6.27, 41.53], [-18.1, 3.42, 41.54], [-3.04, 6.63, 41.54], [-14.16, 1.49, 41.54], [-6.98, 1.66, 41.54], [-0.77, 5.02, 41.34], [-10.57, 5.02, 39.85], [-16.94, 1.48, 39.72], [-4.22, 1.68, 39.7], [-12.86, 6.72, 39.44], [-8.27, 3.33, 39.44], [-6.28, 6.58, 39.42], [-14.86, 3.45, 39.42], [-19.44, 0.05, 39.39], [-1.7, 3.11, 39.39], [-17.43, 4.98, 39.21], [-3.7, 5.07, 39.23], [-10.57, 1.58, 38.99], [-0.71, 5.0, 37.3], [-13.82, 1.68, 37.24], [-7.4, 1.53, 37.29], [-18.24, 3.0, 37.37], [-2.77, 0.17, 37.47], [-16.04, 6.68, 37.4], [-5.17, 3.32, 37.53], [-11.67, 3.61, 37.33], [-9.45, 6.41, 37.39], [-10.47, 1.58, 35.59], [-3.69, 4.96, 35.76], [-17.51, 4.96, 35.38], [-1.71, 3.05, 35.2], [-19.43, 0.14, 35.28], [-14.87, 3.77, 35.43], [-6.21, 6.31, 35.73], [-8.27, 3.59, 35.43], [-12.76, 6.57, 35.57], [-4.26, 1.53, 35.44], [-16.78, 1.6, 35.27], [-10.54, 5.1, 34.88], [-0.66, 5.11, 33.38], [-7.12, 1.48, 34.09], [-13.84, 1.65, 33.98], [-3.34, 6.5, 33.4], [-18.23, 3.03, 33.12], [-15.94, 6.7, 33.23], [-5.0, 3.21, 33.27], [-9.38, 0.12, 33.08], [-11.48, 3.04, 33.13], [-7.05, 5.28, 33.09], [-13.43, 5.22, 33.07], [-1.18, 1.27, 32.73]], "relaxed_positions_A": [[-13.09, 5.43, 6.67], [-9.81, 1.46, 6.67], [-9.82, 4.83, 7.12], [-6.54, 2.06, 7.12], [-11.45, 3.45, 8.56], [-8.18, 3.45, 8.57], [-9.81, 2.05, 9.95], [-13.09, 4.84, 9.95], [-6.54, 1.34, 10.41], [-9.82, 5.55, 10.41], [-9.81, 2.1, 13.35], [-13.09, 4.78, 13.35], [-6.54, 1.39, 13.78], [-9.81, 5.5, 13.78], [-8.18, 6.88, 15.22], [-11.45, 6.88, 15.22], [-13.09, 5.5, 16.67], [-9.81, 1.39, 16.67], [-9.81, 4.78, 17.09], [-6.54, 2.1, 17.09], [-13.09, 5.54, 20.07], [-9.81, 1.34, 20.07], [-9.81, 4.83, 20.5], [-6.54, 2.06, 20.5], [-11.45, 3.44, 21.94], [-8.18, 3.44, 21.94], [-9.81, 2.06, 23.39], [-13.09, 4.83, 23.39], [-6.54, 1.34, 23.81], [-9.81, 5.54, 23.81], [-9.79, 2.13, 26.69], [-13.16, 4.72, 26.87], [-6.47, 1.28, 27.27], [-9.82, 5.41, 27.17], [-8.29, 6.86, 28.62], [-11.43, 0.01, 28.51], [-13.22, 5.45, 30.26], [-9.91, 1.43, 29.83], [-9.97, 4.76, 30.52], [-6.71, 1.97, 30.55], [-6.54, 5.43, 6.67], [-3.27, 1.46, 6.67], [-3.28, 4.83, 7.12], [-0.0, 2.06, 7.12], [-4.9, 3.45, 8.56], [-1.64, 3.45, 8.57], [-3.27, 2.05, 9.95], [-6.54, 4.84, 9.95], [-0.0, 1.34, 10.41], [-3.27, 5.55, 10.41], [-3.27, 2.1, 13.35], [-6.54, 4.78, 13.35], [0.0, 1.39, 13.78], [-3.27, 5.5, 13.78], [-1.64, 6.88, 15.22], [-4.91, 6.88, 15.22], [-6.54, 5.5, 16.67], [-3.27, 1.39, 16.67], [-3.27, 4.78, 17.09], [0.0, 2.1, 17.09], [-6.54, 5.54, 20.07], [-3.27, 1.34, 20.07], [-3.27, 4.83, 20.5], [0.0, 2.06, 20.5], [-4.91, 3.44, 21.94], [-1.64, 3.44, 21.94], [-3.27, 2.06, 23.39], [-6.54, 4.83, 23.39], [0.0, 1.34, 23.81], [-3.27, 5.54, 23.81], [-3.24, 2.04, 26.86], [-6.49, 4.79, 26.92], [-0.03, 1.31, 27.12], [-3.18, 5.46, 27.4], [-1.53, 0.08, 28.89], [-4.81, 0.02, 28.83], [-6.65, 5.48, 30.31], [-3.04, 1.53, 30.21], [-3.35, 4.74, 30.64], [-19.43, 2.82, 29.99], [-0.0, 5.43, 6.67], [-16.36, 1.46, 6.67], [-16.36, 4.83, 7.12], [-13.09, 2.06, 7.12], [-17.99, 3.45, 8.56], [-14.72, 3.45, 8.57], [-16.36, 2.05, 9.95], [-0.0, 4.84, 9.95], [-13.09, 1.34, 10.41], [-16.36, 5.55, 10.41], [-16.36, 2.1, 13.35], [-19.63, 4.78, 13.35], [-13.09, 1.39, 13.78], [-16.36, 5.5, 13.78], [-14.72, 6.88, 15.22], [-17.99, 6.88, 15.22], [-19.63, 5.5, 16.67], [-16.36, 1.39, 16.67], [-16.36, 4.78, 17.09], [-13.09, 2.1, 17.09], [-19.63, 5.54, 20.07], [-16.36, 1.34, 20.07], [-16.36, 4.83, 20.5], [-13.09, 2.06, 20.5], [-17.99, 3.44, 21.94], [-14.72, 3.44, 21.94], [-16.36, 2.06, 23.39], [-19.63, 4.83, 23.39], [-13.09, 1.34, 23.81], [-16.36, 5.54, 23.81], [-16.39, 2.08, 26.71], [-0.06, 4.91, 26.63], [-13.19, 1.2, 27.12], [-16.55, 5.36, 27.32], [-14.91, 6.81, 28.64], [-18.05, 0.07, 28.73], [-0.09, 6.17, 30.91], [-16.42, 1.46, 29.9], [-16.42, 4.76, 30.69], [-13.2, 1.94, 30.41], [-10.55, 5.04, 43.01], [-4.07, 1.75, 43.09], [-17.05, 1.47, 43.08], [-8.36, 3.32, 43.73], [-12.74, 6.75, 43.73], [-6.2, 6.85, 43.73], [-14.91, 3.24, 43.74], [-1.83, 3.44, 43.69], [-19.28, 6.64, 43.68], [-0.74, 1.6, 41.76], [-13.55, 4.97, 41.69], [-7.57, 5.11, 41.69], [-11.58, 2.92, 41.52], [-9.54, 0.28, 41.52], [-5.0, 3.79, 41.53], [-16.11, 6.29, 41.54], [-18.09, 3.44, 41.55], [-3.03, 6.65, 41.55], [-14.15, 1.51, 41.55], [-6.97, 1.68, 41.54], [-0.75, 5.04, 41.35], [-10.56, 5.04, 39.86], [-16.93, 1.51, 39.73], [-4.2, 1.7, 39.71], [-12.85, 6.74, 39.45], [-8.26, 3.35, 39.44], [-6.27, 6.6, 39.43], [-14.85, 3.47, 39.43], [-19.43, 0.07, 39.39], [-1.68, 3.13, 39.39], [-17.42, 5.0, 39.22], [-3.69, 5.09, 39.23], [-10.55, 1.6, 39.0], [-0.72, 5.01, 37.33], [-13.8, 1.69, 37.27], [-7.36, 1.55, 37.3], [-18.26, 3.0, 37.41], [-2.77, 0.19, 37.47], [-16.01, 6.68, 37.42], [-5.16, 3.37, 37.54], [-11.63, 3.63, 37.34], [-9.46, 6.43, 37.4], [-10.44, 1.61, 35.6], [-3.68, 4.97, 35.77], [-17.5, 4.99, 35.46], [-1.71, 3.04, 35.25], [-19.42, 0.15, 35.28], [-14.81, 3.8, 35.49], [-6.25, 6.33, 35.69], [-8.26, 3.6, 35.49], [-12.74, 6.65, 35.5], [-4.31, 1.56, 35.49], [-16.73, 1.63, 35.34], [-10.54, 5.08, 34.92], [-0.71, 5.09, 33.47], [-7.17, 1.54, 34.07], [-13.91, 1.73, 33.92], [-3.37, 6.55, 33.41], [-18.21, 3.09, 33.21], [-15.95, 6.7, 33.3], [-4.98, 3.23, 33.29], [-9.39, 0.07, 33.12], [-11.45, 3.05, 33.13], [-7.02, 5.27, 33.06], [-13.44, 5.21, 33.03], [-1.17, 1.22, 32.67]], "largest_force_eV_per_A": 0.048}, "notes_on_the_results": {"warnings": ["The Fermi level has reached r²SCAN's own conduction band, whose carriers hold it back, so the barriers are less sure. The edges are read just behind the relaxed atoms."]}, "run_times": ["structure search with the learned potential PET-MAD and D3 (186 atoms): 336 s on 16 vCPUs (AMD EPYC).", "r²SCAN+rVV10 potentials and edges of a bulk crystal in our DFT code (10 atoms): 11 s on 16 vCPUs (AMD EPYC).", "HSE06 band edges of a bulk crystal in our DFT code (10 atoms): 13 s on 16 vCPUs (AMD EPYC).", "r²SCAN+rVV10 relaxation of a slab in our DFT code, 5 runs (66 to 186 atoms): 93 to 1,192 s each on 16 vCPUs (AMD EPYC, Intel Xeon).", "r²SCAN+rVV10 single point of a slab in our DFT code, 2 runs (186 atoms): 326 to 332 s each on 60 vCPUs (AMD EPYC, Intel Xeon).", "r²SCAN+rVV10 single point of a slab in our DFT code, 3 runs (66 to 120 atoms): 122 to 601 s each on 16 vCPUs (AMD EPYC)."]}